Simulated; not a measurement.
{"material": "F-43m InP(100) on Fmmm Rb₂P₃(111)", "family": "junctions of semiconductors and insulators", "design": {"substrate": "Rb2P3", "film": "InP", "fit": 1}, "method": "One abrupt interface between two stoichiometric slabs in vacuum, at 0 K, with the film strained to the substrate. Indices are on the axes of each space group's standard setting. Each crystal was relaxed beforehand in r²SCAN+rVV10 in VASP. The learned potential PET-MAD ranked its faces and endings, and with D3 chose the arrangement, and but for magnetic metals and some other magnets set the film's thinning and inner displacements and each slab's far face, which DFT holds as they are. r²SCAN+rVV10 in our DFT code (PAW, 480 eV, dipole correction) relaxed up to 6 Å on each side of the interface, and the same atoms of each slab alone, for up to three pairs of endings. The values are those of the pair with the highest work of separation less the cost of its two cuts, which is the potential's less what the bare slabs gain in DFT. Band edges are those of the unstrained bulk crystals in HSE06, plus any spin–orbit shift from r²SCAN in VASP, lined up by the atoms' potentials in each slab's middle, and followed to the interface along any field there.", "check_against_measurements": {"summary": "The valence offsets were compared with published measurements on 103 pairs, whatever face was measured, and the conduction offsets on 40, many of them derived from measured gaps. They were 0.91 and 0.93 eV off (root mean square). Half of the valence offsets were within 0.38 eV, but 19 missed by over 1 eV, and the worst by 3.9 eV. Sorted afterwards, those with a face that is said to be made neutral by a partly filled plane, or with a warning of a field, did no better than predicting no change, and those with a gap of over 6 eV were about 1.2 eV off. The work and the dipole are unchecked. About a fifth of the library was added after this comparison: most of its magnets, ordered alloys and semimetals, every crystal of over 24 atoms, and those with Pr, Nd or a noble gas.", "properties": {"valence offset": {"bar": "missed, with a mean error in a change of 0.92 eV, against a bar of 0.35 and 1.76 for predicting no change", "least_change_taken_as_resolved": "0.95 eV"}, "conduction offset": {"bar": "missed, with a mean error in a change of 0.70 eV, against a bar of 0.35 and 1.42 for predicting no change", "least_change_taken_as_resolved": "0.95 eV"}}}, "known_limit": "Our DFT code often warns that a k-mesh, which is shifted off Γ, lacks the crystal's symmetry. For 107 bulk crystals with that warning, the HSE06 gaps were within 0.1 eV of VASP's. Its effect on the slabs is untested.", "warnings": ["Nothing tests how far the two crystals would react in time, or whether this interface could be grown. Other faces, endings or oxygen contents can give very different values."], "caution": "Some of these results are doubtful; see the notes after them.", "substrate": {"formula": "Rb2P3", "space_group": "Fmmm", "lattice_lengths_A": [8.96, 9.588, 14.57], "face": "(111)", "cells_in_the_ending": 1, "outer_planes_before_relaxing": "Rb₂P, P₂ at 0.8 Å, P₂ at 2.5 Å", "on_the_relaxed_bare_face": "each element's outermost atom lies at a depth of 0.0 Å for P and 0.1 Å for Rb", "hse06_gap_eV": 1.36, "r2scan_rvv10_gap_without_spin_orbit_coupling_eV": 0.94, "spin_orbit_coupling_included": true, "bare_ionisation_energy_eV": 2.76, "bare_electron_affinity_eV": 1.4}, "film": {"formula": "InP", "space_group": "F-43m", "lattice_lengths_A": [5.886, 5.886, 5.886], "face": "(100)", "cells_in_the_ending": 2, "outer_planes_before_relaxing": "In, P₂ at 1.5 Å, In₂ at 2.9 Å", "on_the_relaxed_bare_face": "each element's outermost atom lies at a depth of 0.0 Å for In and 0.3 Å for P", "note": "The lattice lengths are the unstrained crystal's, and the bare levels the strained film's.", "hse06_gap_eV": 1.38, "r2scan_rvv10_gap_without_spin_orbit_coupling_eV": 1.06, "spin_orbit_coupling_included": true, "bare_ionisation_energy_eV": 5.15, "bare_electron_affinity_eV": 3.77}, "fit": "6 cells of InP(100) on 2 of Rb₂P₃(111), with [011] along [10-1], in 104.8 Å² and 176 atoms; the film is strained by +3.3% and −2.4% in the plane and −0.5% along its normal", "values": {"valence_offset_eV": -0.32, "conduction_offset_eV": -0.29, "work_of_separation_J_per_m2": 0.56, "shortest_distance_across_A": 2.68, "interface_dipole_eV": 2.07, "alignment": "staggered (type II), with the lower conduction edge in InP and the higher valence edge in Rb₂P₃"}, "standard_errors": {}, "definitions": {"valence_offset_eV": "The film's valence edge less the substrate's.", "conduction_offset_eV": "The film's conduction edge less the substrate's.", "work_of_separation_J_per_m2": "The energy to part the interface into two relaxed slabs, with the film still strained.", "shortest_distance_across_A": "The shortest distance between an atom of the substrate and one of the film.", "interface_dipole_eV": "How far joining raises the film's levels against the substrate's, from where a common vacuum level puts them."}, "search": ["the learned potential PET-MAD, with D3's dispersion, relaxed 32 placings of 2 pairs of endings, and has a work of separation of 0.59 J/m² for this one", "Rb₂P₃ ends, before relaxing and in one cell of its face, in Rb₂P, P₂ at 0.8 Å, P₂ at 2.5 Å", "InP(100) is made neutral by a partly filled outer plane, and ends, before relaxing and in 2 cells of its face, in In, P₂ at 1.5 Å, In₂ at 2.9 Å"], "other_endings": ["in the same DFT with InP ending in P, In₂ at 1.5 Å, P₂ at 2.9 Å, which ranks 0.38 J/m² behind: valence offset −1.01 eV, conduction offset −0.98 eV, dipole +2.80 eV and work of separation 0.53 J/m², with a bare ionisation energy of 6.57 eV for InP and P–P nearest across (its joined cell's furthest atom, of P, moved 0.82 Å; less sure, for states deep in a bare slab's gap)"], "bonding": "shortest distance across 2.68 Å (In–P, the film's atom first); contacts within 1.17 times their covalent radii and 0.7 Å of both atoms' shortest: In–P 2.9 per nm² at 2.68–2.90 Å, P–Rb 6.7 per nm² at 3.34–3.77 Å, In–Rb 1.0 per nm² at 3.51 Å", "structure": {"cell_A": [[3.059, 7.987, 0.0], [-10.064, 7.987, 0.0], [0.0, 0.0, 60.48]], "symbols": "Rb P Rb P P P P Rb P Rb Rb P Rb P P P P Rb P Rb Rb P Rb P P P P Rb P Rb Rb P Rb P P P P Rb P Rb Rb P Rb P P P P Rb P Rb Rb P Rb P P P P Rb P Rb Rb P Rb P P P P Rb P Rb Rb P Rb P P P P Rb P Rb In P P In In P P In In P P In In P P In In P P In In P P In In P P In In P P In In P P In In P P In In P P In In P P In In P P In In P P In In P P In In P P In In P P In In P P In In P P In In P P In In P P In In P P In In P P In In P P In", "substrate_atoms": 80, "positions_from_the_learned_potential_A": [[-0.27, 10.03, 7.69], [-0.08, 0.91, 7.68], [-1.49, 6.06, 7.99], [1.76, 7.36, 8.54], [-0.12, 2.89, 8.49], [0.45, 7.83, 10.19], [-1.36, 3.35, 10.21], [-4.64, 4.69, 10.88], [0.44, 9.8, 11.05], [-2.88, 8.65, 11.07], [0.2, 7.46, 13.66], [-3.12, 6.28, 13.67], [-1.11, 3.39, 13.85], [-4.39, 4.74, 14.46], [-3.12, 8.24, 14.55], [0.9, 5.17, 16.14], [2.17, 8.68, 16.23], [-1.11, 10.03, 16.83], [0.9, 7.13, 17.02], [-2.42, 5.95, 17.02], [0.64, 4.78, 19.63], [-2.68, 3.6, 19.64], [-0.67, 0.7, 19.82], [-0.89, 10.04, 20.43], [-2.68, 5.56, 20.52], [-2.15, 10.48, 22.11], [-3.95, 6.0, 22.2], [-0.67, 7.35, 22.81], [1.35, 4.45, 22.99], [-1.97, 3.27, 22.99], [-2.41, 10.07, 25.65], [0.8, 8.86, 25.64], [-3.7, 6.03, 25.87], [-0.42, 7.32, 26.53], [-2.21, 2.84, 26.47], [-1.73, 7.85, 28.17], [-3.49, 3.36, 28.1], [-0.39, 4.74, 29.06], [-1.56, 9.83, 29.11], [1.67, 8.64, 29.07], [-6.84, 10.03, 7.69], [-3.58, 8.9, 7.68], [-4.99, 14.05, 7.99], [-4.8, 7.36, 8.54], [-3.63, 10.88, 8.49], [-6.11, 7.83, 10.19], [-4.86, 11.34, 10.21], [-8.14, 12.68, 10.88], [-6.12, 9.8, 11.05], [-9.45, 8.65, 11.07], [-6.36, 7.46, 13.66], [-6.63, 14.27, 13.67], [-4.61, 11.37, 13.85], [-7.89, 12.72, 14.46], [-9.69, 8.24, 14.55], [-5.66, 5.17, 16.14], [-4.39, 8.68, 16.23], [-7.67, 10.03, 16.83], [-5.66, 7.13, 17.02], [-5.92, 13.94, 17.02], [-5.92, 4.78, 19.63], [-6.18, 11.59, 19.64], [-4.17, 8.69, 19.82], [-7.45, 10.04, 20.43], [-6.18, 13.55, 20.52], [-8.72, 10.48, 22.11], [-7.45, 13.98, 22.2], [-7.23, 7.35, 22.81], [-5.21, 4.45, 22.99], [-5.48, 11.26, 22.99], [-9.0, 10.1, 25.49], [-5.7, 8.93, 25.62], [-7.23, 14.04, 25.83], [-7.01, 7.42, 26.38], [-5.74, 10.91, 26.42], [-8.2, 7.85, 28.12], [-7.0, 11.41, 28.08], [-3.83, 12.71, 28.79], [-8.43, 9.92, 28.64], [-5.04, 8.74, 29.19], [-7.24, 14.19, 52.8], [-8.08, 11.95, 52.63], [-9.46, 8.45, 52.63], [1.65, 8.87, 51.03], [-7.6, 7.53, 51.06], [-6.84, 9.52, 49.61], [-0.64, 2.88, 49.61], [-7.24, 14.19, 48.11], [-8.77, 10.2, 48.11], [-8.01, 12.19, 46.69], [-9.53, 8.2, 46.69], [1.66, 8.87, 45.18], [-7.6, 7.53, 45.18], [-6.84, 9.53, 43.76], [-0.64, 2.88, 43.76], [-7.24, 14.19, 42.25], [-8.77, 10.2, 42.25], [-8.01, 12.19, 40.83], [-9.53, 8.2, 40.83], [1.66, 8.87, 39.32], [-7.6, 7.53, 39.32], [-6.84, 9.53, 37.9], [-0.64, 2.88, 37.9], [-7.24, 14.19, 36.39], [-8.77, 10.2, 36.39], [-8.07, 12.22, 34.97], [-9.59, 8.22, 34.99], [1.64, 8.83, 33.37], [0.11, 4.9, 33.36], [-6.47, 9.41, 32.13], [-0.82, 2.92, 31.88], [-8.63, 10.11, 31.31], [-2.57, 3.55, 52.8], [-0.35, 9.29, 52.63], [-1.73, 5.79, 52.63], [-3.74, 6.2, 51.03], [0.12, 4.87, 51.06], [0.89, 6.86, 49.61], [-2.98, 8.21, 49.61], [-2.57, 3.54, 48.11], [-1.04, 7.53, 48.11], [-0.28, 9.53, 46.69], [-1.81, 5.54, 46.69], [-3.74, 6.2, 45.18], [0.13, 4.87, 45.18], [0.89, 6.87, 43.76], [-2.97, 8.2, 43.76], [-2.57, 3.54, 42.25], [-1.04, 7.53, 42.25], [-0.28, 9.53, 40.83], [-1.81, 5.54, 40.83], [-3.74, 6.2, 39.32], [0.13, 4.87, 39.32], [0.89, 6.87, 37.9], [-2.97, 8.2, 37.9], [-2.57, 3.54, 36.39], [-1.04, 7.53, 36.39], [-0.23, 9.5, 34.98], [-1.75, 5.52, 34.99], [-3.64, 6.22, 33.48], [-2.17, 10.12, 33.51], [1.03, 6.8, 31.81], [-3.3, 8.31, 32.06], [-1.12, 7.85, 31.06], [-4.9, 8.87, 52.8], [-5.74, 6.63, 52.63], [-4.07, 11.11, 52.63], [-6.08, 11.53, 51.03], [-2.21, 10.2, 51.06], [-4.5, 4.19, 49.61], [-5.31, 13.53, 49.61], [-4.9, 8.87, 48.11], [-3.38, 12.86, 48.11], [-5.67, 6.87, 46.69], [-4.14, 10.86, 46.69], [-6.07, 11.53, 45.18], [-2.21, 10.2, 45.18], [-4.5, 4.21, 43.76], [-5.31, 13.52, 43.76], [-4.9, 8.87, 42.25], [-3.38, 12.86, 42.25], [-5.67, 6.87, 40.83], [-4.14, 10.86, 40.83], [-6.07, 11.53, 39.32], [-2.21, 10.2, 39.32], [-4.5, 4.21, 37.9], [-5.31, 13.52, 37.9], [-4.9, 8.87, 36.39], [-3.38, 12.86, 36.39], [-5.66, 6.84, 34.98], [-4.13, 10.89, 34.98], [-6.13, 11.56, 33.51], [-7.64, 7.6, 33.54], [-4.17, 4.08, 32.0], [-5.57, 13.66, 31.98], [-3.33, 12.87, 32.24]], "relaxed_positions_A": [[-0.27, 10.03, 7.69], [-0.08, 0.91, 7.68], [-1.49, 6.06, 7.99], [1.76, 7.36, 8.54], [-0.12, 2.89, 8.49], [0.45, 7.83, 10.19], [-1.36, 3.35, 10.21], [-4.64, 4.69, 10.88], [0.44, 9.8, 11.05], [-2.88, 8.65, 11.07], [0.2, 7.46, 13.66], [-3.12, 6.28, 13.67], [-1.11, 3.39, 13.85], [-4.39, 4.74, 14.46], [-3.12, 8.24, 14.55], [0.9, 5.17, 16.14], [2.17, 8.68, 16.23], [-1.11, 10.03, 16.83], [0.9, 7.13, 17.02], [-2.42, 5.95, 17.02], [0.64, 4.78, 19.63], [-2.68, 3.6, 19.64], [-0.67, 0.7, 19.82], [-0.89, 10.04, 20.43], [-2.68, 5.56, 20.52], [-2.15, 10.48, 22.11], [-3.95, 6.0, 22.2], [-0.67, 7.35, 22.81], [1.35, 4.45, 22.99], [-1.97, 3.27, 22.99], [-2.42, 10.06, 25.66], [0.78, 8.85, 25.63], [-3.72, 6.01, 25.85], [-0.43, 7.31, 26.54], [-2.25, 2.83, 26.45], [-1.73, 7.83, 28.2], [-3.48, 3.35, 28.12], [-0.39, 4.72, 29.04], [-1.58, 9.84, 29.12], [1.66, 8.65, 29.02], [-6.84, 10.03, 7.69], [-3.58, 8.9, 7.68], [-4.99, 14.05, 7.99], [-4.8, 7.36, 8.54], [-3.63, 10.88, 8.49], [-6.11, 7.83, 10.19], [-4.86, 11.34, 10.21], [-8.14, 12.68, 10.88], [-6.12, 9.8, 11.05], [-9.45, 8.65, 11.07], [-6.36, 7.46, 13.66], [-6.63, 14.27, 13.67], [-4.61, 11.37, 13.85], [-7.89, 12.72, 14.46], [-9.69, 8.24, 14.55], [-5.66, 5.17, 16.14], [-4.39, 8.68, 16.23], [-7.67, 10.03, 16.83], [-5.66, 7.13, 17.02], [-5.92, 13.94, 17.02], [-5.92, 4.78, 19.63], [-6.18, 11.59, 19.64], [-4.17, 8.69, 19.82], [-7.45, 10.04, 20.43], [-6.18, 13.55, 20.52], [-8.72, 10.48, 22.11], [-7.45, 13.98, 22.2], [-7.23, 7.35, 22.81], [-5.21, 4.45, 22.99], [-5.48, 11.26, 22.99], [-9.0, 10.07, 25.45], [-5.66, 8.89, 25.67], [-7.24, 14.01, 25.84], [-7.05, 7.41, 26.37], [-5.78, 10.9, 26.41], [-8.2, 7.82, 28.14], [-6.99, 11.39, 28.12], [-3.86, 12.68, 28.8], [-8.5, 9.92, 28.57], [-5.06, 8.7, 29.19], [-7.24, 14.2, 52.82], [-8.08, 11.96, 52.65], [-9.46, 8.45, 52.65], [1.65, 8.87, 51.05], [-7.6, 7.54, 51.08], [-6.83, 9.53, 49.63], [-0.64, 2.89, 49.63], [-7.24, 14.2, 48.13], [-8.77, 10.2, 48.13], [-8.0, 12.2, 46.71], [-9.53, 8.21, 46.71], [1.66, 8.87, 45.2], [-7.6, 7.54, 45.2], [-6.84, 9.54, 43.78], [-0.64, 2.88, 43.78], [-7.24, 14.2, 42.27], [-8.77, 10.2, 42.27], [-8.0, 12.2, 40.85], [-9.53, 8.21, 40.85], [1.66, 8.87, 39.34], [-7.6, 7.54, 39.34], [-6.84, 9.54, 37.92], [-0.64, 2.88, 37.92], [-7.24, 14.2, 36.42], [-8.77, 10.2, 36.42], [-8.07, 12.23, 34.99], [-9.6, 8.24, 35.0], [1.65, 8.84, 33.36], [0.11, 4.89, 33.36], [-6.48, 9.41, 32.12], [-0.82, 2.92, 31.87], [-8.63, 10.11, 31.24], [-2.57, 3.55, 52.82], [-0.35, 9.3, 52.65], [-1.73, 5.79, 52.65], [-3.74, 6.21, 51.05], [0.13, 4.88, 51.08], [0.89, 6.86, 49.63], [-2.97, 8.21, 49.63], [-2.57, 3.55, 48.13], [-1.04, 7.54, 48.13], [-0.27, 9.54, 46.71], [-1.8, 5.54, 46.71], [-3.74, 6.21, 45.2], [0.13, 4.88, 45.2], [0.89, 6.88, 43.78], [-2.97, 8.21, 43.78], [-2.57, 3.55, 42.27], [-1.04, 7.54, 42.27], [-0.27, 9.54, 40.85], [-1.8, 5.54, 40.85], [-3.74, 6.21, 39.34], [0.13, 4.88, 39.34], [0.89, 6.88, 37.92], [-2.97, 8.21, 37.92], [-2.57, 3.55, 36.42], [-1.04, 7.54, 36.42], [-0.22, 9.51, 34.99], [-1.74, 5.53, 35.0], [-3.63, 6.23, 33.49], [-2.16, 10.13, 33.5], [1.03, 6.81, 31.8], [-3.3, 8.32, 32.04], [-1.12, 7.86, 31.04], [-4.9, 8.88, 52.82], [-5.74, 6.64, 52.65], [-4.07, 11.12, 52.65], [-6.08, 11.54, 51.05], [-2.21, 10.2, 51.08], [-4.5, 4.2, 49.63], [-5.31, 13.54, 49.63], [-4.9, 8.87, 48.13], [-3.37, 12.87, 48.13], [-5.67, 6.88, 46.71], [-4.14, 10.87, 46.71], [-6.07, 11.54, 45.2], [-2.21, 10.2, 45.2], [-4.5, 4.21, 43.78], [-5.31, 13.53, 43.78], [-4.9, 8.87, 42.27], [-3.37, 12.87, 42.27], [-5.67, 6.88, 40.85], [-4.14, 10.87, 40.85], [-6.07, 11.54, 39.34], [-2.21, 10.2, 39.34], [-4.5, 4.21, 37.92], [-5.31, 13.53, 37.92], [-4.9, 8.87, 36.42], [-3.37, 12.87, 36.42], [-5.65, 6.85, 34.99], [-4.12, 10.89, 34.99], [-6.14, 11.55, 33.53], [-7.64, 7.61, 33.56], [-4.18, 4.11, 31.98], [-5.58, 13.66, 32.0], [-3.34, 12.9, 32.25]], "largest_force_eV_per_A": 0.075}, "notes_on_the_results": {"warnings": ["InP's bare levels, and so the dipole, are those of its partly filled plane, and may be far from a real surface's. So may the line-up, where the crystals hardly bond.", "The joined cell has rearranged, moving an atom of In in InP by 1.7 Å, and another search could end elsewhere."]}, "run_times": ["structure search with the learned potential PET-MAD and D3 (176 atoms): 280 s on 16 vCPUs (Intel Xeon).", "r²SCAN+rVV10 potentials and edges of a bulk crystal in our DFT code, 2 runs (2 to 10 atoms): 9 to 13 s each on 16 vCPUs (Intel Xeon).", "HSE06 band edges of a bulk crystal in our DFT code, 2 runs (2 to 10 atoms): 11 to 19 s each on 16 vCPUs (AMD EPYC, Intel Xeon).", "r²SCAN+rVV10 relaxation of a slab in our DFT code, 5 runs (80 to 176 atoms): 69 to 466 s each on 16 vCPUs (AMD EPYC, Intel Xeon).", "r²SCAN+rVV10 single point of a slab in our DFT code, 5 runs (80 to 176 atoms): 40 to 403 s each on 16 vCPUs (AMD EPYC)."]}